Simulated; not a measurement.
{"series": "Thermal ALD on Ti₅Si₃(0001) with SiCl4 and then H2", "what_changes": "the metal's precursor", "about": "These values are gathered from the members' own records, and the series may have further members that aren't given here. A pair of members is compared in the methods that have both. The methods disagree on it if two put it in opposite orders, each by more than any stated margin, and it's otherwise too close to tell if one is within that margin. Signs are counted likewise. A percentage is null where the mean size is within the margin. Agreement between methods doesn't show that they're right.", "quantities": [{"quantity": "the lowest temperature at which the precursor by itself goes on depositing its metal, or a carbide, nitride, oxide or phosphide of it, in K", "methods_and_checks": ["Our own mean-field simulations of thermal ALD on one face of the film, every 25 °C from 50 to 650 °C, with rate constants from plane-wave DFT: rev-vdW-DF2's structures and vibrations, and each functional's single points. Doses are 10 Pa of the precursor for 2 s and 100 Pa of each co-reactant for 10 s. optB88-vdW is close kin to rev-vdW-DF2, and RPBE has no dispersion, which can give a molecule a false barrier to landing. The model has only the film's own surface and buries free carbon only where a quantity says so, so it can miss the decomposition that ends a real window. It assumes that by-products never return, so that an uphill cycle can run, that a dose of Si or B limits itself, and that just one layer of a compound film can react in a cycle, and mixes freely. It also assumes that H and a co-reactant's own species don't crowd the precursor's, though in DFT's layers they do. Many windows rest on that, so a note gives rev-vdW-DF2's value with shared crowding where it differs. Each cycle has its own list of steps, whose choice can change a carbon-bearing precursor's growth hundreds of times, and decide whether there is any. A full layer can jam, since a step's products need their whole size in it, which can give a false lack of growth. Growth can be very sensitive to those sizes: making one residue 7% smaller cut one cycle's a hundredfold, and giving fragments that differ only in H their own sizes, in place of one, moved some onsets by over 200 K, in several functionals alike. Growth counts as the film's where it's near its composition, the precursor doesn't go on depositing with its residues, and no one foreign solid stays favoured, with over one atom a nm² of its foreign elements on the face, through all the doses (in unlimited growth, the precursor's) of the last cycle, or of most of the last ones where they swing. One usually is after some dose, so a real film may be impure. Growth doesn't count as self-limited where a longer dose of the precursor, or of a co-reactant with Al or Zn, was found to raise the deposit steeply, to several layers. All four functionals put every checked deposition from a halide, a carbonyl or RuO4 too far uphill, by about half of its enthalpy's mean size, so a lack of growth, or etching, may be false even where they agree. This model missed our pass mark against published processes (70% of each outcome right, and temperatures within 50 K, better than guessing their median and 75% in order). So did an earlier version, whose cases guided its changes. It ran at its own doses, on flat faces, and is fitted to no case, but wasn't built blind to any. Growth counted, self-limited or not, at any temperature that the paper tried, unless one foreign solid stayed favoured. The figures are rev-vdW-DF2's. Its new cases are too few for a pass. Of 6 processes that grew the metal, it grew it in 3, but all of those are just old cases with one more dose. In 6 that grew an oxide or a nitride, it grew no metal, but nothing else either. For 7 precursors, its temperatures of decomposition were a mean 219 K from the published ones (42% of the absolute temperature; +162 K with its sign), or 120 K (23%; +40 K) if their carbon can become graphite, against 85 K for guessing their median. Many of the published ones are only upper bounds, and one is disputed. On the old cases, which are no test of the changes, it grew the metal in 19 of the 24 that did (RPBE in 4, and rev-vdW-DF2 in 2 if every adsorbate crowds every other), and wrongly in 3 of the 11 that didn't. It was off by 78 K (16%; +58 K) in 18 lowest reported temperatures of growth, against 47 K for guessing, and by 267 K (50%; +255 K) in 8 of decomposition, or 126 K (24%; +37 K) with graphite, against 86 K. Temperatures outside 50 to 650 °C count as those ends, and without graphite 9 of the 15 precursors didn't decompose below 650 °C. Most of the processes that grew the metal burn the ligands of Ru, Rh or Ir, and none confirms the model's growth from a chloride, or of a silicide or an aluminide. The model also missed our pass mark on published processes for Co, Cu, Ni, Pt, W and four nitrides, with no silicide or aluminide among them. They were listed beforehand, but the model was then changed after runs on closely related cycles, and a few weren't calculated. In rev-vdW-DF2 it grew the metal in 13 of 15 that did (7 if every adsorbate crowds every other, and 4 in RPBE), though two of those were only a Cu precursor's own decomposition. The count stayed at 13 until more of nitrogen's steps were added, which made it 14, but that came after these results had been seen, so the gain is no test. It grew the metal in just 2 of 12 more that had been set aside as poorer tests. It grew a conducting nitride in 2 of 10 that did, and only from 450 °C. Of 28 that gave an oxide, another nitride or nothing, it wrongly grew the conductor in 11 (4 with that crowding), and nothing in 14. With O₂ or O₃ as the only co-reactant, all 12 processes of Co, Cu, Ni and W really gave oxides, but it gave the metal in 7. It was off by a mean 122 K (23% of the absolute temperature; +89 K with its sign) in 11 lowest reported temperatures of growth, most of all on the nitrides, against 79 K for guessing their median. In 11 temperatures of decomposition, many only bounds and none on Cu or Ni, it was off by 264 K (51%; +264 K), or 135 K (26%; +84 K) with graphite, against 66 K. Those figures count as 650 °C the 2 that didn't grow below that, and the 7 that didn't decompose (1 with graphite)."], "members": [{"member": "Ti(C6H6)2", "note": "No temperature can be given in rev-vdW-DF2, r²SCAN+rVV10 and optB88-vdW. With shared crowding, 523 K. Any metal from the precursor by itself grows at this compound face's rates, though it would soon cover the face, so such growth may be false. The precursor's carbon has no sink in the model's main runs, so any that stays shuts the face, and limits the growth by assumption. A lack of deposition by the precursor alone, or a window's upper end, is therefore no sign that it's stable. In the other limit, if its carbon can also become graphite with no barrier, which may be too easy, the precursor alone still stops up to 650 °C in rev-vdW-DF2. Other residues, or fragments that don't reach bare C, can still shut the face, so that is no sign of stability either. In rev-vdW-DF2 and optB88-vdW the equations couldn't be integrated at some temperatures up to 400 °C, which count as giving no growth.", "RPBE": 398.0}, {"member": "Ti(CH3)2Cp2", "note": "No temperature can be given in rev-vdW-DF2, r²SCAN+rVV10, optB88-vdW and RPBE. The precursor's carbon has no sink in the model's main runs, so any that stays shuts the face, and limits the growth by assumption. A lack of deposition by the precursor alone, or a window's upper end, is therefore no sign that it's stable. In the other limit, if its carbon can also become graphite with no barrier, which may be too easy, the precursor alone still stops up to 650 °C in rev-vdW-DF2. Other residues, or fragments that don't reach bare C, can still shut the face, so that is no sign of stability either. In rev-vdW-DF2 and optB88-vdW the equations couldn't be integrated at some temperatures up to 400 °C, which count as giving no growth."}, {"member": "Ti(CH3)Cl3", "note": "With shared crowding, 548 K. Any metal from the precursor by itself grows at this compound face's rates, though it would soon cover the face, so such growth may be false. The precursor's carbon has no sink in the model's main runs, so any that stays shuts the face, and limits the growth by assumption. A lack of deposition by the precursor alone, or a window's upper end, is therefore no sign that it's stable. In the other limit, if its carbon can also become graphite with no barrier, which may be too easy, the precursor alone first goes on depositing at 425 °C in rev-vdW-DF2. Only bare C atoms and chains become graphite, so any other fragments can jam the face, and delay that by over 100 K. TiCl3 leaves as fast as its vapour pressure in the model allows at 200 °C in r²SCAN+rVV10. That rate is an upper bound, and the pressure can be several powers of ten off, so any etching, onset or end of growth there is unsure. Near or below the simulated amounts of C*, DFT's layers rebuild the face or react, so their saturation is unsure, and a real face may go on reacting.", "rev-vdW-DF2": 798.0, "r²SCAN+rVV10": 773.0, "optB88-vdW": 648.0, "RPBE": 598.0}, {"member": "Ti(CH3CH(CH3)O)4", "note": "No temperature can be given in rev-vdW-DF2, r²SCAN+rVV10, optB88-vdW and RPBE. The precursor's carbon has no sink in the model's main runs, so any that stays shuts the face, and limits the growth by assumption. A lack of deposition by the precursor alone, or a window's upper end, is therefore no sign that it's stable. In the other limit, if its carbon can also become graphite with no barrier, which may be too easy, the precursor alone still stops up to 650 °C in rev-vdW-DF2. Other residues, or fragments that don't reach bare C, can still shut the face, so that is no sign of stability either."}, {"member": "Ti(N(CH3)2)2Cl2", "note": "With shared crowding, 598 K. Any metal from the precursor by itself grows at this compound face's rates, though it would soon cover the face, so such growth may be false. The precursor's carbon has no sink in the model's main runs, so any that stays shuts the face, and limits the growth by assumption. A lack of deposition by the precursor alone, or a window's upper end, is therefore no sign that it's stable. In the other limit, if its carbon can also become graphite with no barrier, which may be too easy, the precursor alone first goes on depositing at 300 °C in rev-vdW-DF2. Only bare C atoms and chains become graphite, so any other fragments can jam the face, and delay that by over 100 K.", "rev-vdW-DF2": 573.0, "r²SCAN+rVV10": 623.0, "optB88-vdW": 598.0, "RPBE": 673.0}, {"member": "Ti(N(CH3)2)4", "note": "No temperature can be given in rev-vdW-DF2, r²SCAN+rVV10, optB88-vdW and RPBE. The precursor's carbon has no sink in the model's main runs, so any that stays shuts the face, and limits the growth by assumption. A lack of deposition by the precursor alone, or a window's upper end, is therefore no sign that it's stable. In the other limit, if its carbon can also become graphite with no barrier, which may be too easy, the precursor alone still stops up to 650 °C in rev-vdW-DF2. Other residues, or fragments that don't reach bare C, can still shut the face, so that is no sign of stability either."}, {"member": "TiCl4", "note": "None up to 923 K in rev-vdW-DF2, r²SCAN+rVV10, optB88-vdW and RPBE. In r²SCAN+rVV10 it may lie at a temperature above 673 K whose equations couldn't be integrated."}, {"member": "TiCpCl3", "note": "No temperature can be given in rev-vdW-DF2, r²SCAN+rVV10, optB88-vdW and RPBE. The precursor's carbon has no sink in the model's main runs, so any that stays shuts the face, and limits the growth by assumption. A lack of deposition by the precursor alone, or a window's upper end, is therefore no sign that it's stable. In the other limit, if its carbon can also become graphite with no barrier, which may be too easy, the precursor alone still stops up to 650 °C in rev-vdW-DF2. Other residues, or fragments that don't reach bare C, can still shut the face, so that is no sign of stability either."}, {"member": "TiF4", "note": "None up to 923 K in rev-vdW-DF2, r²SCAN+rVV10, optB88-vdW and RPBE. TiF3 leaves as fast as its vapour pressure in the model allows at 375 to 400 °C in r²SCAN+rVV10; 325 to 350 °C in optB88-vdW. That rate is an upper bound, and the pressure can be several powers of ten off, so any etching, onset or end of growth there is unsure."}, {"member": "TiI4", "note": "None up to 923 K in rev-vdW-DF2, r²SCAN+rVV10, optB88-vdW and RPBE. In optB88-vdW the equations couldn't be integrated at some temperatures up to 400 °C, which count as giving no growth."}], "agreement": {"margin": 25.0, "all methods but RPBE": {"on_each_member's_sign": {"agree": 2, "disagree": 0}, "on_each_pair's_order": {"agree": 1, "disagree": 0}}, "all methods": {"on_each_member's_sign": {"agree": 2, "disagree": 0}, "on_each_pair's_order": {"agree": 0, "disagree": 1}}, "r²SCAN+rVV10 against rev-vdW-DF2": {"on_each_member's_sign": {"agree": 2, "disagree": 0}, "on_each_pair's_order": {"agree": 1, "disagree": 0}, "mean_difference": 12.5, "mean_absolute_difference_as_percent_of_the_mean_size": 5.5, "mean_absolute_difference_in_changes_between_members_as_percent_of_their_mean_size": 33.3}, "optB88-vdW against rev-vdW-DF2": {"on_each_member's_sign": {"agree": 2, "disagree": 0}, "on_each_pair's_order": {"agree": 1, "disagree": 0}, "mean_difference": -62.5, "mean_absolute_difference_as_percent_of_the_mean_size": 12.8, "mean_absolute_difference_in_changes_between_members_as_percent_of_their_mean_size": 77.8}, "RPBE against rev-vdW-DF2": {"on_each_member's_sign": {"agree": 2, "disagree": 0}, "on_each_pair's_order": {"agree": 0, "disagree": 1}, "mean_difference": -50.0, "mean_absolute_difference_as_percent_of_the_mean_size": 21.9, "mean_absolute_difference_in_changes_between_members_as_percent_of_their_mean_size": 133.3}}}, {"quantity": "the lowest temperature at which one dose of the precursor by itself leaves a C atom a nm² in broken ligands, in K", "methods_and_checks": ["Our own mean-field simulations of thermal ALD on one face of the film, every 25 °C from 50 to 650 °C, with rate constants from plane-wave DFT: rev-vdW-DF2's structures and vibrations, and each functional's single points. Doses are 10 Pa of the precursor for 2 s and 100 Pa of each co-reactant for 10 s. optB88-vdW is close kin to rev-vdW-DF2, and RPBE has no dispersion, which can give a molecule a false barrier to landing. The model has only the film's own surface and buries free carbon only where a quantity says so, so it can miss the decomposition that ends a real window. It assumes that by-products never return, so that an uphill cycle can run, that a dose of Si or B limits itself, and that just one layer of a compound film can react in a cycle, and mixes freely. It also assumes that H and a co-reactant's own species don't crowd the precursor's, though in DFT's layers they do. Many windows rest on that, so a note gives rev-vdW-DF2's value with shared crowding where it differs. Each cycle has its own list of steps, whose choice can change a carbon-bearing precursor's growth hundreds of times, and decide whether there is any. A full layer can jam, since a step's products need their whole size in it, which can give a false lack of growth. Growth can be very sensitive to those sizes: making one residue 7% smaller cut one cycle's a hundredfold, and giving fragments that differ only in H their own sizes, in place of one, moved some onsets by over 200 K, in several functionals alike. Growth counts as the film's where it's near its composition, the precursor doesn't go on depositing with its residues, and no one foreign solid stays favoured, with over one atom a nm² of its foreign elements on the face, through all the doses (in unlimited growth, the precursor's) of the last cycle, or of most of the last ones where they swing. One usually is after some dose, so a real film may be impure. Growth doesn't count as self-limited where a longer dose of the precursor, or of a co-reactant with Al or Zn, was found to raise the deposit steeply, to several layers. All four functionals put every checked deposition from a halide, a carbonyl or RuO4 too far uphill, by about half of its enthalpy's mean size, so a lack of growth, or etching, may be false even where they agree. This model missed our pass mark against published processes (70% of each outcome right, and temperatures within 50 K, better than guessing their median and 75% in order). So did an earlier version, whose cases guided its changes. It ran at its own doses, on flat faces, and is fitted to no case, but wasn't built blind to any. Growth counted, self-limited or not, at any temperature that the paper tried, unless one foreign solid stayed favoured. The figures are rev-vdW-DF2's. Its new cases are too few for a pass. Of 6 processes that grew the metal, it grew it in 3, but all of those are just old cases with one more dose. In 6 that grew an oxide or a nitride, it grew no metal, but nothing else either. For 7 precursors, its temperatures of decomposition were a mean 219 K from the published ones (42% of the absolute temperature; +162 K with its sign), or 120 K (23%; +40 K) if their carbon can become graphite, against 85 K for guessing their median. Many of the published ones are only upper bounds, and one is disputed. On the old cases, which are no test of the changes, it grew the metal in 19 of the 24 that did (RPBE in 4, and rev-vdW-DF2 in 2 if every adsorbate crowds every other), and wrongly in 3 of the 11 that didn't. It was off by 78 K (16%; +58 K) in 18 lowest reported temperatures of growth, against 47 K for guessing, and by 267 K (50%; +255 K) in 8 of decomposition, or 126 K (24%; +37 K) with graphite, against 86 K. Temperatures outside 50 to 650 °C count as those ends, and without graphite 9 of the 15 precursors didn't decompose below 650 °C. Most of the processes that grew the metal burn the ligands of Ru, Rh or Ir, and none confirms the model's growth from a chloride, or of a silicide or an aluminide. The model also missed our pass mark on published processes for Co, Cu, Ni, Pt, W and four nitrides, with no silicide or aluminide among them. They were listed beforehand, but the model was then changed after runs on closely related cycles, and a few weren't calculated. In rev-vdW-DF2 it grew the metal in 13 of 15 that did (7 if every adsorbate crowds every other, and 4 in RPBE), though two of those were only a Cu precursor's own decomposition. The count stayed at 13 until more of nitrogen's steps were added, which made it 14, but that came after these results had been seen, so the gain is no test. It grew the metal in just 2 of 12 more that had been set aside as poorer tests. It grew a conducting nitride in 2 of 10 that did, and only from 450 °C. Of 28 that gave an oxide, another nitride or nothing, it wrongly grew the conductor in 11 (4 with that crowding), and nothing in 14. With O₂ or O₃ as the only co-reactant, all 12 processes of Co, Cu, Ni and W really gave oxides, but it gave the metal in 7. It was off by a mean 122 K (23% of the absolute temperature; +89 K with its sign) in 11 lowest reported temperatures of growth, most of all on the nitrides, against 79 K for guessing their median. In 11 temperatures of decomposition, many only bounds and none on Cu or Ni, it was off by 264 K (51%; +264 K), or 135 K (26%; +84 K) with graphite, against 66 K. Those figures count as 650 °C the 2 that didn't grow below that, and the 7 that didn't decompose (1 with graphite)."], "members": [{"member": "Ti(C6H6)2", "note": "Perhaps lower in rev-vdW-DF2, r²SCAN+rVV10, optB88-vdW and RPBE. Any metal from the precursor by itself grows at this compound face's rates, though it would soon cover the face, so such growth may be false. The precursor's carbon has no sink in the model's main runs, so any that stays shuts the face, and limits the growth by assumption. A lack of deposition by the precursor alone, or a window's upper end, is therefore no sign that it's stable. In the other limit, if its carbon can also become graphite with no barrier, which may be too easy, the precursor alone still stops up to 650 °C in rev-vdW-DF2. Other residues, or fragments that don't reach bare C, can still shut the face, so that is no sign of stability either. In rev-vdW-DF2 and optB88-vdW the equations couldn't be integrated at some temperatures up to 400 °C, which count as giving no growth.", "rev-vdW-DF2": 323.0, "r²SCAN+rVV10": 323.0, "optB88-vdW": 323.0, "RPBE": 323.0}, {"member": "Ti(CH3)2Cp2", "note": "None up to 923 K in RPBE. Perhaps lower in rev-vdW-DF2, r²SCAN+rVV10 and optB88-vdW. With shared crowding, 348 K. The precursor's carbon has no sink in the model's main runs, so any that stays shuts the face, and limits the growth by assumption. A lack of deposition by the precursor alone, or a window's upper end, is therefore no sign that it's stable. In the other limit, if its carbon can also become graphite with no barrier, which may be too easy, the precursor alone still stops up to 650 °C in rev-vdW-DF2. Other residues, or fragments that don't reach bare C, can still shut the face, so that is no sign of stability either. In rev-vdW-DF2 and optB88-vdW the equations couldn't be integrated at some temperatures up to 400 °C, which count as giving no growth.", "rev-vdW-DF2": 323.0, "r²SCAN+rVV10": 323.0, "optB88-vdW": 323.0}, {"member": "Ti(CH3)Cl3", "note": "Perhaps lower in rev-vdW-DF2, r²SCAN+rVV10, optB88-vdW and RPBE. Any metal from the precursor by itself grows at this compound face's rates, though it would soon cover the face, so such growth may be false. The precursor's carbon has no sink in the model's main runs, so any that stays shuts the face, and limits the growth by assumption. A lack of deposition by the precursor alone, or a window's upper end, is therefore no sign that it's stable. In the other limit, if its carbon can also become graphite with no barrier, which may be too easy, the precursor alone first goes on depositing at 425 °C in rev-vdW-DF2. Only bare C atoms and chains become graphite, so any other fragments can jam the face, and delay that by over 100 K. TiCl3 leaves as fast as its vapour pressure in the model allows at 200 °C in r²SCAN+rVV10. That rate is an upper bound, and the pressure can be several powers of ten off, so any etching, onset or end of growth there is unsure. Near or below the simulated amounts of C*, DFT's layers rebuild the face or react, so their saturation is unsure, and a real face may go on reacting.", "rev-vdW-DF2": 323.0, "r²SCAN+rVV10": 323.0, "optB88-vdW": 323.0, "RPBE": 323.0}, {"member": "Ti(CH3CH(CH3)O)4", "note": "None up to 923 K in RPBE. Perhaps lower in rev-vdW-DF2, r²SCAN+rVV10 and optB88-vdW. The precursor's carbon has no sink in the model's main runs, so any that stays shuts the face, and limits the growth by assumption. A lack of deposition by the precursor alone, or a window's upper end, is therefore no sign that it's stable. In the other limit, if its carbon can also become graphite with no barrier, which may be too easy, the precursor alone still stops up to 650 °C in rev-vdW-DF2. Other residues, or fragments that don't reach bare C, can still shut the face, so that is no sign of stability either.", "rev-vdW-DF2": 323.0, "r²SCAN+rVV10": 323.0, "optB88-vdW": 323.0}, {"member": "Ti(N(CH3)2)2Cl2", "note": "Perhaps lower in rev-vdW-DF2, r²SCAN+rVV10, optB88-vdW and RPBE. Any metal from the precursor by itself grows at this compound face's rates, though it would soon cover the face, so such growth may be false. The precursor's carbon has no sink in the model's main runs, so any that stays shuts the face, and limits the growth by assumption. A lack of deposition by the precursor alone, or a window's upper end, is therefore no sign that it's stable. In the other limit, if its carbon can also become graphite with no barrier, which may be too easy, the precursor alone first goes on depositing at 300 °C in rev-vdW-DF2. Only bare C atoms and chains become graphite, so any other fragments can jam the face, and delay that by over 100 K.", "rev-vdW-DF2": 323.0, "r²SCAN+rVV10": 323.0, "optB88-vdW": 323.0, "RPBE": 323.0}, {"member": "Ti(N(CH3)2)4", "note": "None up to 923 K in RPBE. Perhaps lower in rev-vdW-DF2, r²SCAN+rVV10 and optB88-vdW. The precursor's carbon has no sink in the model's main runs, so any that stays shuts the face, and limits the growth by assumption. A lack of deposition by the precursor alone, or a window's upper end, is therefore no sign that it's stable. In the other limit, if its carbon can also become graphite with no barrier, which may be too easy, the precursor alone still stops up to 650 °C in rev-vdW-DF2. Other residues, or fragments that don't reach bare C, can still shut the face, so that is no sign of stability either.", "rev-vdW-DF2": 323.0, "r²SCAN+rVV10": 323.0, "optB88-vdW": 323.0}, {"member": "TiCpCl3", "note": "Perhaps lower in rev-vdW-DF2, r²SCAN+rVV10, optB88-vdW and RPBE. The precursor's carbon has no sink in the model's main runs, so any that stays shuts the face, and limits the growth by assumption. A lack of deposition by the precursor alone, or a window's upper end, is therefore no sign that it's stable. In the other limit, if its carbon can also become graphite with no barrier, which may be too easy, the precursor alone still stops up to 650 °C in rev-vdW-DF2. Other residues, or fragments that don't reach bare C, can still shut the face, so that is no sign of stability either.", "rev-vdW-DF2": 323.0, "r²SCAN+rVV10": 323.0, "optB88-vdW": 323.0, "RPBE": 323.0}], "agreement": {"margin": 25.0, "all methods but RPBE": {"on_each_member's_sign": {"agree": 7, "disagree": 0}, "on_each_pair's_order": {"agree": 0, "disagree": 0, "too_close_to_tell": 21}}, "all methods": {"on_each_member's_sign": {"agree": 7, "disagree": 0}, "on_each_pair's_order": {"agree": 0, "disagree": 0, "too_close_to_tell": 21}}, "r²SCAN+rVV10 against rev-vdW-DF2": {"on_each_member's_sign": {"agree": 7, "disagree": 0}, "on_each_pair's_order": {"agree": 0, "disagree": 0, "too_close_to_tell": 21}, "mean_difference": 0.0, "mean_absolute_difference_as_percent_of_the_mean_size": 0.0, "mean_absolute_difference_in_changes_between_members_as_percent_of_their_mean_size": null}, "optB88-vdW against rev-vdW-DF2": {"on_each_member's_sign": {"agree": 7, "disagree": 0}, "on_each_pair's_order": {"agree": 0, "disagree": 0, "too_close_to_tell": 21}, "mean_difference": 0.0, "mean_absolute_difference_as_percent_of_the_mean_size": 0.0, "mean_absolute_difference_in_changes_between_members_as_percent_of_their_mean_size": null}, "RPBE against rev-vdW-DF2": {"on_each_member's_sign": {"agree": 4, "disagree": 0}, "on_each_pair's_order": {"agree": 0, "disagree": 0, "too_close_to_tell": 6}, "mean_difference": 0.0, "mean_absolute_difference_as_percent_of_the_mean_size": 0.0, "mean_absolute_difference_in_changes_between_members_as_percent_of_their_mean_size": null}}}, {"quantity": "the lowest temperature at which the precursor by itself goes on depositing if its carbon can also become graphite with no barrier, in K", "methods_and_checks": ["Our own mean-field simulations of thermal ALD on one face of the film, every 25 °C from 50 to 650 °C, with rate constants from plane-wave DFT: rev-vdW-DF2's structures and vibrations, and each functional's single points. Doses are 10 Pa of the precursor for 2 s and 100 Pa of each co-reactant for 10 s. optB88-vdW is close kin to rev-vdW-DF2, and RPBE has no dispersion, which can give a molecule a false barrier to landing. The model has only the film's own surface and buries free carbon only where a quantity says so, so it can miss the decomposition that ends a real window. It assumes that by-products never return, so that an uphill cycle can run, that a dose of Si or B limits itself, and that just one layer of a compound film can react in a cycle, and mixes freely. It also assumes that H and a co-reactant's own species don't crowd the precursor's, though in DFT's layers they do. Many windows rest on that, so a note gives rev-vdW-DF2's value with shared crowding where it differs. Each cycle has its own list of steps, whose choice can change a carbon-bearing precursor's growth hundreds of times, and decide whether there is any. A full layer can jam, since a step's products need their whole size in it, which can give a false lack of growth. Growth can be very sensitive to those sizes: making one residue 7% smaller cut one cycle's a hundredfold, and giving fragments that differ only in H their own sizes, in place of one, moved some onsets by over 200 K, in several functionals alike. Growth counts as the film's where it's near its composition, the precursor doesn't go on depositing with its residues, and no one foreign solid stays favoured, with over one atom a nm² of its foreign elements on the face, through all the doses (in unlimited growth, the precursor's) of the last cycle, or of most of the last ones where they swing. One usually is after some dose, so a real film may be impure. Growth doesn't count as self-limited where a longer dose of the precursor, or of a co-reactant with Al or Zn, was found to raise the deposit steeply, to several layers. All four functionals put every checked deposition from a halide, a carbonyl or RuO4 too far uphill, by about half of its enthalpy's mean size, so a lack of growth, or etching, may be false even where they agree. This model missed our pass mark against published processes (70% of each outcome right, and temperatures within 50 K, better than guessing their median and 75% in order). So did an earlier version, whose cases guided its changes. It ran at its own doses, on flat faces, and is fitted to no case, but wasn't built blind to any. Growth counted, self-limited or not, at any temperature that the paper tried, unless one foreign solid stayed favoured. The figures are rev-vdW-DF2's. Its new cases are too few for a pass. Of 6 processes that grew the metal, it grew it in 3, but all of those are just old cases with one more dose. In 6 that grew an oxide or a nitride, it grew no metal, but nothing else either. For 7 precursors, its temperatures of decomposition were a mean 219 K from the published ones (42% of the absolute temperature; +162 K with its sign), or 120 K (23%; +40 K) if their carbon can become graphite, against 85 K for guessing their median. Many of the published ones are only upper bounds, and one is disputed. On the old cases, which are no test of the changes, it grew the metal in 19 of the 24 that did (RPBE in 4, and rev-vdW-DF2 in 2 if every adsorbate crowds every other), and wrongly in 3 of the 11 that didn't. It was off by 78 K (16%; +58 K) in 18 lowest reported temperatures of growth, against 47 K for guessing, and by 267 K (50%; +255 K) in 8 of decomposition, or 126 K (24%; +37 K) with graphite, against 86 K. Temperatures outside 50 to 650 °C count as those ends, and without graphite 9 of the 15 precursors didn't decompose below 650 °C. Most of the processes that grew the metal burn the ligands of Ru, Rh or Ir, and none confirms the model's growth from a chloride, or of a silicide or an aluminide. The model also missed our pass mark on published processes for Co, Cu, Ni, Pt, W and four nitrides, with no silicide or aluminide among them. They were listed beforehand, but the model was then changed after runs on closely related cycles, and a few weren't calculated. In rev-vdW-DF2 it grew the metal in 13 of 15 that did (7 if every adsorbate crowds every other, and 4 in RPBE), though two of those were only a Cu precursor's own decomposition. The count stayed at 13 until more of nitrogen's steps were added, which made it 14, but that came after these results had been seen, so the gain is no test. It grew the metal in just 2 of 12 more that had been set aside as poorer tests. It grew a conducting nitride in 2 of 10 that did, and only from 450 °C. Of 28 that gave an oxide, another nitride or nothing, it wrongly grew the conductor in 11 (4 with that crowding), and nothing in 14. With O₂ or O₃ as the only co-reactant, all 12 processes of Co, Cu, Ni and W really gave oxides, but it gave the metal in 7. It was off by a mean 122 K (23% of the absolute temperature; +89 K with its sign) in 11 lowest reported temperatures of growth, most of all on the nitrides, against 79 K for guessing their median. In 11 temperatures of decomposition, many only bounds and none on Cu or Ni, it was off by 264 K (51%; +264 K), or 135 K (26%; +84 K) with graphite, against 66 K. Those figures count as 650 °C the 2 that didn't grow below that, and the 7 that didn't decompose (1 with graphite)."], "members": [{"member": "Ti(C6H6)2", "note": "No temperature can be given in rev-vdW-DF2, r²SCAN+rVV10 and optB88-vdW. With shared crowding, 523 K. Any metal from the precursor by itself grows at this compound face's rates, though it would soon cover the face, so such growth may be false. The precursor's carbon has no sink in the model's main runs, so any that stays shuts the face, and limits the growth by assumption. A lack of deposition by the precursor alone, or a window's upper end, is therefore no sign that it's stable. In the other limit, if its carbon can also become graphite with no barrier, which may be too easy, the precursor alone still stops up to 650 °C in rev-vdW-DF2. Other residues, or fragments that don't reach bare C, can still shut the face, so that is no sign of stability either. In rev-vdW-DF2 and optB88-vdW the equations couldn't be integrated at some temperatures up to 400 °C, which count as giving no growth.", "RPBE": 398.0}, {"member": "Ti(CH3)2Cp2", "note": "No temperature can be given in rev-vdW-DF2, r²SCAN+rVV10, optB88-vdW and RPBE. The precursor's carbon has no sink in the model's main runs, so any that stays shuts the face, and limits the growth by assumption. A lack of deposition by the precursor alone, or a window's upper end, is therefore no sign that it's stable. In the other limit, if its carbon can also become graphite with no barrier, which may be too easy, the precursor alone still stops up to 650 °C in rev-vdW-DF2. Other residues, or fragments that don't reach bare C, can still shut the face, so that is no sign of stability either. In rev-vdW-DF2 and optB88-vdW the equations couldn't be integrated at some temperatures up to 400 °C, which count as giving no growth."}, {"member": "Ti(CH3)Cl3", "note": "With shared crowding, 548 K. Any metal from the precursor by itself grows at this compound face's rates, though it would soon cover the face, so such growth may be false. The precursor's carbon has no sink in the model's main runs, so any that stays shuts the face, and limits the growth by assumption. A lack of deposition by the precursor alone, or a window's upper end, is therefore no sign that it's stable. In the other limit, if its carbon can also become graphite with no barrier, which may be too easy, the precursor alone first goes on depositing at 425 °C in rev-vdW-DF2. Only bare C atoms and chains become graphite, so any other fragments can jam the face, and delay that by over 100 K. TiCl3 leaves as fast as its vapour pressure in the model allows at 200 °C in r²SCAN+rVV10. That rate is an upper bound, and the pressure can be several powers of ten off, so any etching, onset or end of growth there is unsure. Near or below the simulated amounts of C*, DFT's layers rebuild the face or react, so their saturation is unsure, and a real face may go on reacting.", "rev-vdW-DF2": 698.0, "r²SCAN+rVV10": 723.0, "optB88-vdW": 648.0, "RPBE": 598.0}, {"member": "Ti(CH3CH(CH3)O)4", "note": "No temperature can be given in rev-vdW-DF2, r²SCAN+rVV10, optB88-vdW and RPBE. The precursor's carbon has no sink in the model's main runs, so any that stays shuts the face, and limits the growth by assumption. A lack of deposition by the precursor alone, or a window's upper end, is therefore no sign that it's stable. In the other limit, if its carbon can also become graphite with no barrier, which may be too easy, the precursor alone still stops up to 650 °C in rev-vdW-DF2. Other residues, or fragments that don't reach bare C, can still shut the face, so that is no sign of stability either."}, {"member": "Ti(N(CH3)2)2Cl2", "note": "With shared crowding, 598 K. Any metal from the precursor by itself grows at this compound face's rates, though it would soon cover the face, so such growth may be false. The precursor's carbon has no sink in the model's main runs, so any that stays shuts the face, and limits the growth by assumption. A lack of deposition by the precursor alone, or a window's upper end, is therefore no sign that it's stable. In the other limit, if its carbon can also become graphite with no barrier, which may be too easy, the precursor alone first goes on depositing at 300 °C in rev-vdW-DF2. Only bare C atoms and chains become graphite, so any other fragments can jam the face, and delay that by over 100 K.", "rev-vdW-DF2": 573.0, "r²SCAN+rVV10": 623.0, "optB88-vdW": 598.0, "RPBE": 673.0}, {"member": "Ti(N(CH3)2)4", "note": "No temperature can be given in rev-vdW-DF2, r²SCAN+rVV10, optB88-vdW and RPBE. The precursor's carbon has no sink in the model's main runs, so any that stays shuts the face, and limits the growth by assumption. A lack of deposition by the precursor alone, or a window's upper end, is therefore no sign that it's stable. In the other limit, if its carbon can also become graphite with no barrier, which may be too easy, the precursor alone still stops up to 650 °C in rev-vdW-DF2. Other residues, or fragments that don't reach bare C, can still shut the face, so that is no sign of stability either."}, {"member": "TiCpCl3", "note": "No temperature can be given in rev-vdW-DF2, r²SCAN+rVV10, optB88-vdW and RPBE. The precursor's carbon has no sink in the model's main runs, so any that stays shuts the face, and limits the growth by assumption. A lack of deposition by the precursor alone, or a window's upper end, is therefore no sign that it's stable. In the other limit, if its carbon can also become graphite with no barrier, which may be too easy, the precursor alone still stops up to 650 °C in rev-vdW-DF2. Other residues, or fragments that don't reach bare C, can still shut the face, so that is no sign of stability either."}], "agreement": {"margin": 25.0, "all methods but RPBE": {"on_each_member's_sign": {"agree": 2, "disagree": 0}, "on_each_pair's_order": {"agree": 1, "disagree": 0}}, "all methods": {"on_each_member's_sign": {"agree": 2, "disagree": 0}, "on_each_pair's_order": {"agree": 0, "disagree": 1}}, "r²SCAN+rVV10 against rev-vdW-DF2": {"on_each_member's_sign": {"agree": 2, "disagree": 0}, "on_each_pair's_order": {"agree": 1, "disagree": 0}, "mean_difference": 37.5, "mean_absolute_difference_as_percent_of_the_mean_size": 5.9, "mean_absolute_difference_in_changes_between_members_as_percent_of_their_mean_size": 20.0}, "optB88-vdW against rev-vdW-DF2": {"on_each_member's_sign": {"agree": 2, "disagree": 0}, "on_each_pair's_order": {"agree": 1, "disagree": 0}, "mean_difference": -12.5, "mean_absolute_difference_as_percent_of_the_mean_size": 5.9, "mean_absolute_difference_in_changes_between_members_as_percent_of_their_mean_size": 60.0}, "RPBE against rev-vdW-DF2": {"on_each_member's_sign": {"agree": 2, "disagree": 0}, "on_each_pair's_order": {"agree": 0, "disagree": 1}, "mean_difference": 0.0, "mean_absolute_difference_as_percent_of_the_mean_size": 15.7, "mean_absolute_difference_in_changes_between_members_as_percent_of_their_mean_size": 160.0}}}, {"quantity": "the width of the film's window of self-limited growth up to 400 °C, in K (25 for each temperature in it)", "methods_and_checks": ["Our own mean-field simulations of thermal ALD on one face of the film, every 25 °C from 50 to 650 °C, with rate constants from plane-wave DFT: rev-vdW-DF2's structures and vibrations, and each functional's single points. Doses are 10 Pa of the precursor for 2 s and 100 Pa of each co-reactant for 10 s. optB88-vdW is close kin to rev-vdW-DF2, and RPBE has no dispersion, which can give a molecule a false barrier to landing. The model has only the film's own surface and buries free carbon only where a quantity says so, so it can miss the decomposition that ends a real window. It assumes that by-products never return, so that an uphill cycle can run, that a dose of Si or B limits itself, and that just one layer of a compound film can react in a cycle, and mixes freely. It also assumes that H and a co-reactant's own species don't crowd the precursor's, though in DFT's layers they do. Many windows rest on that, so a note gives rev-vdW-DF2's value with shared crowding where it differs. Each cycle has its own list of steps, whose choice can change a carbon-bearing precursor's growth hundreds of times, and decide whether there is any. A full layer can jam, since a step's products need their whole size in it, which can give a false lack of growth. Growth can be very sensitive to those sizes: making one residue 7% smaller cut one cycle's a hundredfold, and giving fragments that differ only in H their own sizes, in place of one, moved some onsets by over 200 K, in several functionals alike. Growth counts as the film's where it's near its composition, the precursor doesn't go on depositing with its residues, and no one foreign solid stays favoured, with over one atom a nm² of its foreign elements on the face, through all the doses (in unlimited growth, the precursor's) of the last cycle, or of most of the last ones where they swing. One usually is after some dose, so a real film may be impure. Growth doesn't count as self-limited where a longer dose of the precursor, or of a co-reactant with Al or Zn, was found to raise the deposit steeply, to several layers. All four functionals put every checked deposition from a halide, a carbonyl or RuO4 too far uphill, by about half of its enthalpy's mean size, so a lack of growth, or etching, may be false even where they agree. This model missed our pass mark against published processes (70% of each outcome right, and temperatures within 50 K, better than guessing their median and 75% in order). So did an earlier version, whose cases guided its changes. It ran at its own doses, on flat faces, and is fitted to no case, but wasn't built blind to any. Growth counted, self-limited or not, at any temperature that the paper tried, unless one foreign solid stayed favoured. The figures are rev-vdW-DF2's. Its new cases are too few for a pass. Of 6 processes that grew the metal, it grew it in 3, but all of those are just old cases with one more dose. In 6 that grew an oxide or a nitride, it grew no metal, but nothing else either. For 7 precursors, its temperatures of decomposition were a mean 219 K from the published ones (42% of the absolute temperature; +162 K with its sign), or 120 K (23%; +40 K) if their carbon can become graphite, against 85 K for guessing their median. Many of the published ones are only upper bounds, and one is disputed. On the old cases, which are no test of the changes, it grew the metal in 19 of the 24 that did (RPBE in 4, and rev-vdW-DF2 in 2 if every adsorbate crowds every other), and wrongly in 3 of the 11 that didn't. It was off by 78 K (16%; +58 K) in 18 lowest reported temperatures of growth, against 47 K for guessing, and by 267 K (50%; +255 K) in 8 of decomposition, or 126 K (24%; +37 K) with graphite, against 86 K. Temperatures outside 50 to 650 °C count as those ends, and without graphite 9 of the 15 precursors didn't decompose below 650 °C. Most of the processes that grew the metal burn the ligands of Ru, Rh or Ir, and none confirms the model's growth from a chloride, or of a silicide or an aluminide. The model also missed our pass mark on published processes for Co, Cu, Ni, Pt, W and four nitrides, with no silicide or aluminide among them. They were listed beforehand, but the model was then changed after runs on closely related cycles, and a few weren't calculated. In rev-vdW-DF2 it grew the metal in 13 of 15 that did (7 if every adsorbate crowds every other, and 4 in RPBE), though two of those were only a Cu precursor's own decomposition. The count stayed at 13 until more of nitrogen's steps were added, which made it 14, but that came after these results had been seen, so the gain is no test. It grew the metal in just 2 of 12 more that had been set aside as poorer tests. It grew a conducting nitride in 2 of 10 that did, and only from 450 °C. Of 28 that gave an oxide, another nitride or nothing, it wrongly grew the conductor in 11 (4 with that crowding), and nothing in 14. With O₂ or O₃ as the only co-reactant, all 12 processes of Co, Cu, Ni and W really gave oxides, but it gave the metal in 7. It was off by a mean 122 K (23% of the absolute temperature; +89 K with its sign) in 11 lowest reported temperatures of growth, most of all on the nitrides, against 79 K for guessing their median. In 11 temperatures of decomposition, many only bounds and none on Cu or Ni, it was off by 264 K (51%; +264 K), or 135 K (26%; +84 K) with graphite, against 66 K. Those figures count as 650 °C the 2 that didn't grow below that, and the 7 that didn't decompose (1 with graphite)."], "members": [{"member": "Ti(C6H6)2", "note": "Any metal from the precursor by itself grows at this compound face's rates, though it would soon cover the face, so such growth may be false. The precursor's carbon has no sink in the model's main runs, so any that stays shuts the face, and limits the growth by assumption. A lack of deposition by the precursor alone, or a window's upper end, is therefore no sign that it's stable. In the other limit, if its carbon can also become graphite with no barrier, which may be too easy, the precursor alone still stops up to 650 °C in rev-vdW-DF2. Other residues, or fragments that don't reach bare C, can still shut the face, so that is no sign of stability either. In rev-vdW-DF2 and optB88-vdW the equations couldn't be integrated at some temperatures up to 400 °C, which count as giving no growth. In rev-vdW-DF2 at 350 °C a dose converts or removes nearly all of the main solid in the one layer within reach, so with a deeper reach it might go on.", "rev-vdW-DF2": 0.0, "r²SCAN+rVV10": 0.0, "optB88-vdW": 0.0, "RPBE": 0.0}, {"member": "Ti(CH3)2Cp2", "note": "The precursor's carbon has no sink in the model's main runs, so any that stays shuts the face, and limits the growth by assumption. A lack of deposition by the precursor alone, or a window's upper end, is therefore no sign that it's stable. In the other limit, if its carbon can also become graphite with no barrier, which may be too easy, the precursor alone still stops up to 650 °C in rev-vdW-DF2. Other residues, or fragments that don't reach bare C, can still shut the face, so that is no sign of stability either. In rev-vdW-DF2 and optB88-vdW the equations couldn't be integrated at some temperatures up to 400 °C, which count as giving no growth. In rev-vdW-DF2 at 350 °C a dose converts or removes nearly all of the main solid in the one layer within reach, so with a deeper reach it might go on.", "rev-vdW-DF2": 0.0, "r²SCAN+rVV10": 0.0, "optB88-vdW": 0.0, "RPBE": 0.0}, {"member": "Ti(CH3)Cl3", "note": "Any metal from the precursor by itself grows at this compound face's rates, though it would soon cover the face, so such growth may be false. The precursor's carbon has no sink in the model's main runs, so any that stays shuts the face, and limits the growth by assumption. A lack of deposition by the precursor alone, or a window's upper end, is therefore no sign that it's stable. In the other limit, if its carbon can also become graphite with no barrier, which may be too easy, the precursor alone first goes on depositing at 425 °C in rev-vdW-DF2. Only bare C atoms and chains become graphite, so any other fragments can jam the face, and delay that by over 100 K. TiCl3 leaves as fast as its vapour pressure in the model allows at 200 °C in r²SCAN+rVV10. That rate is an upper bound, and the pressure can be several powers of ten off, so any etching, onset or end of growth there is unsure. Up to 400 °C the film is etched as TiCl4 in only some functionals (250 to 275 °C in rev-vdW-DF2; 250 to 275 °C in optB88-vdW; 300 to 375 °C in RPBE), so that may be their error. Up to 400 °C the film is etched as TiCl3 in only some functionals (400 °C in rev-vdW-DF2; 375 to 400 °C in optB88-vdW; 400 °C in RPBE), so that may be their error. Near or below the simulated amounts of C*, DFT's layers rebuild the face or react, so their saturation is unsure, and a real face may go on reacting.", "rev-vdW-DF2": 0.0, "r²SCAN+rVV10": 0.0, "optB88-vdW": 0.0, "RPBE": 0.0}, {"member": "Ti(CH3CH(CH3)O)4", "note": "The precursor's carbon has no sink in the model's main runs, so any that stays shuts the face, and limits the growth by assumption. A lack of deposition by the precursor alone, or a window's upper end, is therefore no sign that it's stable. In the other limit, if its carbon can also become graphite with no barrier, which may be too easy, the precursor alone still stops up to 650 °C in rev-vdW-DF2. Other residues, or fragments that don't reach bare C, can still shut the face, so that is no sign of stability either. In rev-vdW-DF2 at 350 to 400 °C a dose converts or removes nearly all of the main solid in the one layer within reach, so with a deeper reach it might go on.", "rev-vdW-DF2": 0.0, "r²SCAN+rVV10": 0.0, "optB88-vdW": 0.0, "RPBE": 0.0}, {"member": "Ti(N(CH3)2)2Cl2", "note": "Any metal from the precursor by itself grows at this compound face's rates, though it would soon cover the face, so such growth may be false. The precursor's carbon has no sink in the model's main runs, so any that stays shuts the face, and limits the growth by assumption. A lack of deposition by the precursor alone, or a window's upper end, is therefore no sign that it's stable. In the other limit, if its carbon can also become graphite with no barrier, which may be too easy, the precursor alone first goes on depositing at 300 °C in rev-vdW-DF2. Only bare C atoms and chains become graphite, so any other fragments can jam the face, and delay that by over 100 K. In rev-vdW-DF2 at 375 to 400 °C a dose converts or removes nearly all of the main solid in the one layer within reach, so with a deeper reach it might go on.", "rev-vdW-DF2": 0.0, "r²SCAN+rVV10": 0.0, "optB88-vdW": 0.0, "RPBE": 0.0}, {"member": "Ti(N(CH3)2)4", "note": "The precursor's carbon has no sink in the model's main runs, so any that stays shuts the face, and limits the growth by assumption. A lack of deposition by the precursor alone, or a window's upper end, is therefore no sign that it's stable. In the other limit, if its carbon can also become graphite with no barrier, which may be too easy, the precursor alone still stops up to 650 °C in rev-vdW-DF2. Other residues, or fragments that don't reach bare C, can still shut the face, so that is no sign of stability either. In rev-vdW-DF2 at 350 to 400 °C a dose converts or removes nearly all of the main solid in the one layer within reach, so with a deeper reach it might go on.", "rev-vdW-DF2": 0.0, "r²SCAN+rVV10": 0.0, "optB88-vdW": 0.0, "RPBE": 0.0}, {"member": "TiCl4", "note": "In rev-vdW-DF2 at 325 to 400 °C a dose converts or removes nearly all of the main solid in the one layer within reach, so with a deeper reach it might go on.", "rev-vdW-DF2": 0.0, "r²SCAN+rVV10": 0.0, "optB88-vdW": 0.0, "RPBE": 0.0}, {"member": "TiCpCl3", "note": "The precursor's carbon has no sink in the model's main runs, so any that stays shuts the face, and limits the growth by assumption. A lack of deposition by the precursor alone, or a window's upper end, is therefore no sign that it's stable. In the other limit, if its carbon can also become graphite with no barrier, which may be too easy, the precursor alone still stops up to 650 °C in rev-vdW-DF2. Other residues, or fragments that don't reach bare C, can still shut the face, so that is no sign of stability either. ", "rev-vdW-DF2": 0.0, "r²SCAN+rVV10": 0.0, "optB88-vdW": 0.0, "RPBE": 0.0}, {"member": "TiF4", "note": "TiF3 leaves as fast as its vapour pressure in the model allows at 375 to 475 °C in r²SCAN+rVV10; 325 to 350 °C in optB88-vdW. That rate is an upper bound, and the pressure can be several powers of ten off, so any etching, onset or end of growth there is unsure. In rev-vdW-DF2 at 350 to 400 °C a dose converts or removes nearly all of the main solid in the one layer within reach, so with a deeper reach it might go on.", "rev-vdW-DF2": 0.0, "r²SCAN+rVV10": 0.0, "optB88-vdW": 0.0, "RPBE": 0.0}, {"member": "TiI4", "note": "In optB88-vdW the equations couldn't be integrated at some temperatures up to 400 °C, which count as giving no growth. In rev-vdW-DF2 at 350 to 400 °C a dose converts or removes nearly all of the main solid in the one layer within reach, so with a deeper reach it might go on.", "rev-vdW-DF2": 0.0, "r²SCAN+rVV10": 0.0, "optB88-vdW": 0.0, "RPBE": 0.0}], "agreement": {"margin": 25.0, "all methods but RPBE": {"on_each_member's_sign": {"agree": 0, "disagree": 0, "too_close_to_tell": 10}, "on_each_pair's_order": {"agree": 0, "disagree": 0, "too_close_to_tell": 45}}, "all methods": {"on_each_member's_sign": {"agree": 0, "disagree": 0, "too_close_to_tell": 10}, "on_each_pair's_order": {"agree": 0, "disagree": 0, "too_close_to_tell": 45}}, "r²SCAN+rVV10 against rev-vdW-DF2": {"on_each_member's_sign": {"agree": 0, "disagree": 0, "too_close_to_tell": 10}, "on_each_pair's_order": {"agree": 0, "disagree": 0, "too_close_to_tell": 45}, "mean_difference": 0.0, "mean_absolute_difference_as_percent_of_the_mean_size": null, "mean_absolute_difference_in_changes_between_members_as_percent_of_their_mean_size": null}, "optB88-vdW against rev-vdW-DF2": {"on_each_member's_sign": {"agree": 0, "disagree": 0, "too_close_to_tell": 10}, "on_each_pair's_order": {"agree": 0, "disagree": 0, "too_close_to_tell": 45}, "mean_difference": 0.0, "mean_absolute_difference_as_percent_of_the_mean_size": null, "mean_absolute_difference_in_changes_between_members_as_percent_of_their_mean_size": null}, "RPBE against rev-vdW-DF2": {"on_each_member's_sign": {"agree": 0, "disagree": 0, "too_close_to_tell": 10}, "on_each_pair's_order": {"agree": 0, "disagree": 0, "too_close_to_tell": 45}, "mean_difference": 0.0, "mean_absolute_difference_as_percent_of_the_mean_size": null, "mean_absolute_difference_in_changes_between_members_as_percent_of_their_mean_size": null}}}]}